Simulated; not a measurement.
{"property": "segregation of a dopant, solute or vacancy to a planar fault", "host": "Ge", "host_structure": "diamond-cubic", "fault": "extrinsic stacking fault on (1 1 1)", "guest": "interstitial Co, at a charge of +1", "series": ["Interstitials at the extrinsic stacking fault on (1 1 1) in diamond-cubic Ge"], "definition": "A segregation energy is that of the cell with the guest at a site, less that with it at the reference, 10.3 Å from the fault's middle. A negative one means that the fault binds the guest. The cell has a uniform background of opposite charge, and no free carriers. The record is for this charge alone, which needn't be the stable one.", "method": "r²SCAN, with plane waves and PAW, in a fixed periodic cell of 168 sites, in which the faults lie 23 Å apart and the guest 13.9 Å from its images. The learned potential PET-MAD, which knows no charge, relaxed 16 starts, in the empty spheres and bonds near the fault and far from it. r²SCAN relaxed every atom from 14 starts, among them the potential's lowest forms, shaken and without symmetry. The plane waves faded out smoothly about a cutoff of 510 eV, with Gaussian smearing of 0.01 eV, and energies are taken to zero width. The k-mesh was 2×2×1, shifted off Γ. The DFT code's search for lower electronic states ran on each final structure, and included magnetic ones. HSE06 and PBEsol repeated the main sites as single points on r²SCAN's structures, at 390 and 390 eV. The structures were scaled by 1.000 for PBEsol, which brings the pure host to that functional's own volume. There is no spin–orbit coupling, and no vibration or temperature. Neighbours are listed out to 3.00 Å, or to 1.22 times the nearest one's distance if that is more.", "known_errors": "No segregation energy has been checked against a measurement. Wider or longer cells moved ten guests' energies by 0.003 eV (3%) on average, and at most by 0.019. A search with about three times the starts, and harder shakes, changed one of 32 cases drawn at random by over 0.01 eV: an interstitial H, by 0.08. None of those guests had a lone pair.", "segregation_energy_on_the_lowest_site_found_in_or_beside_the_fault_eV": {"r2SCAN": -0.045, "HSE06": -0.04, "PBEsol": -0.04}, "agreement": "The methods agree on the sign. They span 0.005, or 12% of their mean size.", "sites": [{"height_ang": 0.0, "segregation_energy_eV": {"r2SCAN": 0.112}, "r2SCAN": {"neighbours_ang": "2 Ge at 2.402, 2 Ge at 2.462, 2 Ge at 2.473", "bader_charge_e": 0.24, "moment_muB": 1.63, "gap_on_a_mesh_that_misses_the_band_edges_eV": 0.52}}, {"height_ang": 0.0, "segregation_energy_eV": {"r2SCAN": 0.119}, "r2SCAN": {"neighbours_ang": "2 Ge at 2.402, 4 Ge at 2.469", "bader_charge_e": 0.24, "moment_muB": 1.63, "gap_on_a_mesh_that_misses_the_band_edges_eV": 0.56}}, {"height_ang": 0.41, "segregation_energy_eV": {"r2SCAN": -0.045, "HSE06": -0.04, "PBEsol": -0.04}, "r2SCAN": {"neighbours_ang": "3 Ge at 2.519, 1 Ge at 2.523, 6 Ge at 2.861", "bader_charge_e": 0.37, "moment_muB": 1.76, "gap_on_a_mesh_that_misses_the_band_edges_eV": 0.79}}, {"height_ang": -1.61, "segregation_energy_eV": {"r2SCAN": 0.061}, "r2SCAN": {"neighbours_ang": "2 Ge at 2.396, 2 Ge at 2.459, 2 Ge at 2.474", "bader_charge_e": 0.23, "moment_muB": 1.61, "gap_on_a_mesh_that_misses_the_band_edges_eV": 0.46}}, {"height_ang": 3.28, "segregation_energy_eV": {"r2SCAN": 0.011}, "r2SCAN": {"neighbours_ang": "1 Ge at 2.291, 1 Ge at 2.301, 1 Ge at 2.632, 3 Ge at 2.639, 2 Ge at 2.649", "bader_charge_e": 0.2, "moment_muB": 1.55, "gap_on_a_mesh_that_misses_the_band_edges_eV": 0.61}}, {"height_ang": 3.29, "segregation_energy_eV": {"r2SCAN": -0.039}, "r2SCAN": {"neighbours_ang": "2 Ge at 2.316, 4 Ge at 2.494", "bader_charge_e": 0.2, "moment_muB": 1.57, "gap_on_a_mesh_that_misses_the_band_edges_eV": 0.51}}, {"height_ang": -3.91, "segregation_energy_eV": {"r2SCAN": 0.23}, "r2SCAN": {"neighbours_ang": "3 Ge at 2.464, 3 Ge at 2.765, 3 Ge at 2.970", "bader_charge_e": 0.38, "moment_muB": 1.76, "gap_on_a_mesh_that_misses_the_band_edges_eV": 0.64}}, {"height_ang": -4.95, "segregation_energy_eV": {"r2SCAN": 0.076}, "r2SCAN": {"neighbours_ang": "2 Ge at 2.397, 2 Ge at 2.458, 2 Ge at 2.474", "bader_charge_e": 0.24, "moment_muB": 1.61, "gap_on_a_mesh_that_misses_the_band_edges_eV": 0.47}}, {"height_ang": -9.86, "segregation_energy_eV": {"r2SCAN": 0.178}, "r2SCAN": {"neighbours_ang": "2 Ge at 2.401, 2 Ge at 2.466, 2 Ge at 2.474", "bader_charge_e": 0.25, "moment_muB": 1.63, "gap_on_a_mesh_that_misses_the_band_edges_eV": 0.51}}, {"height_ang": -10.26, "role": "the reference", "stands_at_eV": 0.0, "r2SCAN": {"neighbours_ang": "4 Ge at 2.521, 4 Ge at 2.860, 2 Ge at 2.863", "bader_charge_e": 0.37, "moment_muB": 1.76, "gap_on_a_mesh_that_misses_the_band_edges_eV": 0.78}}, {"height_ang": -11.49, "segregation_energy_eV": {"r2SCAN": 0.173}, "r2SCAN": {"neighbours_ang": "2 Ge at 2.399, 2 Ge at 2.460, 2 Ge at 2.476", "bader_charge_e": 0.25, "moment_muB": 1.63, "gap_on_a_mesh_that_misses_the_band_edges_eV": 0.49}}], "clean_fault_r2SCAN": {"energy_mJ_per_m2": 72.2, "expansion_along_the_normal_ang": 0.045, "volume_for_each_site_ang3": 22.91}, "perfect_crystal_r2SCAN": {"space_group": "Fd-3m (227)", "unstrained_cell_to_which_the_indices_refer": {"a_ang": 5.677, "b_ang": 5.677, "c_ang": 5.677, "alpha": 90.0, "beta": 90.0, "gamma": 90.0}, "bulk_modulus_at_fixed_shape_and_sites_GPa": 72, "unstrained_gap_eV": 0.36}, "structures_r2SCAN": {"about": "The atoms are those nearest the guest, in Å from it, with z along the fault's normal.", "cell_ang": [[12.042, -6.952, 0.0], [0.0, 13.905, 0.0], [0.0, 0.0, 22.987]], "at_a_height_of_0.41_ang": ["Co 0.000 0.000 0.000", "Ge -2.055 1.190 0.836", "Ge 0.003 -2.376 0.836", "Ge 2.060 1.189 0.836", "Ge 0.002 0.000 -2.523", "Ge 2.024 1.168 -1.649", "Ge -2.021 -1.168 1.652", "Ge 0.001 -2.336 -1.649", "Ge -2.022 1.169 -1.650", "Ge 0.002 2.338 1.653", "Ge 2.026 -1.168 1.653"], "at_the_reference": ["Co 0.000 0.000 0.000", "Ge -2.057 1.187 -0.842", "Ge 2.057 1.187 -0.843", "Ge 0.000 -0.001 2.521", "Ge 0.001 -2.376 -0.842", "Ge 2.021 1.166 1.649", "Ge -2.023 1.167 1.650", "Ge 0.000 -2.336 1.649", "Ge 0.000 2.334 -1.657", "Ge -2.021 -1.168 -1.657", "Ge 2.021 -1.169 -1.657"]}, "run_times": ["r²SCAN relaxation of the perfect crystal, in the DFT code (2 atoms): 8 s on 8 vCPUs (AMD EPYC).", "r²SCAN relaxation of a fault, with single points of it and of the perfect crystal, in the DFT code (14 atoms): 50 s on 16 vCPUs (AMD EPYC).", "a search of a guest's sites and forms on the learned potential PET-MAD (168 atoms): 122 s on 16 vCPUs (AMD EPYC).", "r²SCAN runs of the wide cell without a guest, in the DFT code, 2 runs (168 atoms): 31 to 99 s each on 16 vCPUs (AMD EPYC).", "r²SCAN relaxation and single point of a guest at one site, in the DFT code, 14 runs (169 atoms): 698 to 7,661 s each on 16 vCPUs (AMD EPYC, Intel Xeon).", "HSE06 single points on r²SCAN's structures, in the DFT code (169 atoms): 2,206 s on 32 vCPUs (AMD EPYC).", "PBEsol search for the perfect crystal's volume, in the DFT code (2 atoms): 3 s on 8 vCPUs (AMD EPYC).", "PBEsol single points on r²SCAN's structures, in the DFT code, 2 runs (169 atoms): 481 to 628 s each on 16 vCPUs (AMD EPYC 9755, Intel Xeon Platinum 8488C)."]}